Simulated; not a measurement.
{"material": "P4/mmm MnPt(110) on P4₃2₁2 Cu₂S(100)", "family": "metals on semiconductors and insulators", "design": {"substrate": "Cu2S", "film": "MnPt", "fit": 1}, "method": "One abrupt interface between two stoichiometric slabs in vacuum, at 0 K, with the film strained to the substrate. Indices are on the axes of each space group's standard setting. Each crystal was relaxed beforehand in r²SCAN+rVV10 in VASP. The learned potential PET-MAD ranked its faces and endings, and with D3 chose the arrangement, and but for magnetic metals and some other magnets set the film's thinning and inner displacements and each slab's far face, which DFT holds as they are. r²SCAN+rVV10 in our DFT code (PAW, 480 eV, dipole correction) relaxed up to 6 Å on each side of the interface, and the same atoms of each slab alone, for up to three pairs of endings. The values are those of the pair with the highest work of separation less the cost of its two cuts, which is the potential's less what the bare slabs gain in DFT. Band edges are those of the unstrained bulk crystals in HSE06, plus any spin–orbit shift from r²SCAN in VASP, lined up by the atoms' potentials in each slab's middle, and followed to the interface along any field there.", "check_against_measurements": {"summary": "The barriers were compared with published measurements on 249 pairs, whatever face was measured and with a pair's two barriers related by its measured gap, and were 0.45 eV off for electrons and 0.53 for holes (root mean square), with the largest misses on wide gaps. Their differences between two substrates under one metal beat predicting none, though for electrons only narrowly without the gaps of over 5 eV, but those between two metals on one substrate didn't: they were 0.44 eV off against 0.38, though 70% of those measured at 0.2 eV or more had the right sign. The works were compared with those of 62 pairs, mostly from liquid drops on ceramics or glass and then raised by 28% (the median by which the solid metals' calculated surface energies exceed their liquids' measured surface tensions), and were 0.76 J/m² too high on average, most of all on nitrides, SiC and diamond, and their differences were worse than predicting none (1.04 against 0.54 J/m²). The dipole is unchecked. Where two metals' barriers were calculated to differ by 0.65 eV or more, the measured difference was typically a third of that, so a ranking of metals is the calculation's, and may not hold in real contacts. The 25 electron barriers that were calculated at 0.6 eV or less, with 1.5 eV or more for holes, were 0.5 eV too low on average. About a fifth of the library was added after this comparison: most of its magnets, ordered alloys and semimetals, every crystal of over 24 atoms, and those with Pr, Nd or a noble gas. Eleven electron barriers with those metals, seven of them Cr's, were then 0.77 eV off, or 0.43 without Cr on BN, which was 2.2 eV too low. Three more were stopped unfinished.", "properties": {"electron barrier": {"bar": "missed, with an error in a change of substrate of 0.63 eV, against a bar of 0.40 and 1.31 for predicting no change", "least_change_taken_as_resolved": "0.65 eV"}, "hole barrier": {"bar": "missed, with an error in a change of substrate of 0.80 eV, against a bar of 0.40 and 1.71 for predicting no change", "least_change_taken_as_resolved": "0.8 eV"}}, "failed": {"a barrier's change between two metals on one substrate": "an error of 0.44 eV, against a bar of 0.40 and 0.38 for predicting no change", "work of separation": "an error in a change of 1.04 J/m², against a bar of 0.45 and 0.54 for predicting no change"}}, "known_limit": "Against measurements of liquid metals on crystals with a gap, this method's works of separation did worse than predicting no change. They are those of ideal, clean faces, and can be many times the measured ones, above all on diamond, SiC and nitrides.", "warnings": ["r²SCAN often makes a magnetic metal's moments too large, as it may MnPt's.", "Nothing tests how far the two crystals would react in time, or whether this interface could be grown. Other faces, endings or oxygen contents can give very different values."], "caution": "Some of these results are doubtful; see the notes after them.", "substrate": {"formula": "Cu2S", "space_group": "P4_32_12", "lattice_lengths_A": [3.968, 3.968, 11.116], "face": "(100)", "cells_in_the_ending": 1, "outer_planes_before_relaxing": "Cu, CuS at 0.7 Å, Cu at 2.0 Å, Cu₂S₂ at 2.6 Å (the cut goes through a plane of Cu₂S₂, and leaves it partly filled, with CuS)", "on_the_relaxed_bare_face": "each element's outermost atom lies at a depth of 0.0 Å for S and 0.9 Å for Cu", "hse06_gap_eV": 1.32, "r2scan_rvv10_gap_without_spin_orbit_coupling_eV": 0.51, "spin_orbit_coupling_included": true, "bare_ionisation_energy_eV": 5.98, "bare_electron_affinity_eV": 4.66}, "film": {"formula": "MnPt", "space_group": "P4/mmm", "lattice_lengths_A": [2.826, 2.826, 3.649], "face": "(110)", "cells_in_the_ending": 1, "outer_planes_before_relaxing": "MnPt, MnPt at 2.0 Å", "on_the_relaxed_bare_face": "each element's outermost atom lies at a depth of 0.0 Å for Mn and 0.2 Å for Pt", "note": "The lattice lengths are the unstrained crystal's, and the bare levels the strained film's.", "bare_work_function_eV": 4.56}, "fit": "3 cells of MnPt(110) on 1 of Cu₂S(100), with [1-10] along [010], in 44.1 Å² and 108 atoms; the film is strained by +1.6% and −0.7% in the plane and −0.5% along its normal", "values": {"electron_barrier_eV": 0.67, "hole_barrier_eV": 0.65, "work_of_separation_J_per_m2": 2.14, "shortest_distance_across_A": 2.38, "interface_dipole_eV": -0.77}, "standard_errors": {"electron_barrier_eV": 0.2, "hole_barrier_eV": 0.2, "interface_dipole_eV": 0.2}, "definitions": {"electron_barrier_eV": "The substrate's conduction edge less the Fermi level.", "hole_barrier_eV": "The Fermi level less the substrate's valence edge.", "work_of_separation_J_per_m2": "The energy to part the interface into two relaxed slabs, with the film still strained.", "shortest_distance_across_A": "The shortest distance between an atom of the substrate and one of the film.", "interface_dipole_eV": "How far joining raises the film's levels against the substrate's, from where a common vacuum level puts them.", "standard_errors": "Rough allowances for tied endings, a field in a slab, charge in r²SCAN's bands or a semimetal's gap on the k-mesh. They aren't statistical, and leave out the method's own error."}, "search": ["the learned potential PET-MAD, with D3's dispersion, relaxed 32 placings, and has a work of separation of 2.98 J/m² for this one", "Cu₂S ends, before relaxing and in one cell of its face, in Cu, CuS at 0.7 Å, Cu at 2.0 Å, Cu₂S₂ at 2.6 Å (the cut goes through a plane of Cu₂S₂, and leaves it partly filled, with CuS)", "MnPt ends, before relaxing and in one cell of its face, in MnPt, MnPt at 2.0 Å", "MnPt's (110) is (100) on the fcc-like axes that are often used for it", "the potential has no spin, and was given V in place of Mn", "in the search, magnetic MnPt kept its bulk's structure throughout"], "other_endings": [], "bonding": "shortest distance across 2.38 Å (Mn–S, the film's atom first); contacts within 1.17 times their covalent radii and 0.7 Å of both atoms' shortest: Mn–S 2.3 per nm² at 2.38 Å, Mn–Cu 22.7 per nm² at 2.52–2.82 Å, Pt–Cu 22.7 per nm² at 2.62–2.77 Å", "magnetism": ["bulk MnPt is antiferromagnetic, with 4.0 µB on Mn, which came lowest from 6 collinear starts in VASP's r²SCAN before it was relaxed, by 72 meV for each magnetic atom; longer and non-collinear orders weren't tried, and the real crystal's may differ", "in our DFT code's spheres, which differ from VASP's, its magnetic atoms nearest the interface have 3.8 to 4.0 µB on Mn, against 4.3 µB on Mn at the bare face; inside the slab they have 4.0 µB on Mn", "MnPt's cells are counted as magnetic ones, and its slab's moments needn't cancel", "with spins started as in the bulk, the joined cell has −0.3 µB, and its parts 0.0"], "moments_of_the_structures_atoms_bohr_magnetons": [0.0, 0.0, 0.0, 0.0, -0.0, -0.0, 0.0, 0.0, -0.0, -0.0, -0.0, -0.0, -0.0, -0.0, 0.0, -0.0, -0.0, -0.0, -0.0, -0.0, -0.0, -0.0, -0.0, -0.0, -0.0, -0.0, -0.0, -0.0, -0.0, -0.0, -0.0, -0.0, -0.0, -0.0, -0.0, -0.0, -0.0, -0.0, -0.0, -0.0, -0.0, -0.0, -0.0, -0.0, -0.0, 0.0, -0.0, -0.0, -0.0, -0.0, -0.0, -0.0, -0.0, -0.01, -0.0, -0.0, 0.0, -0.02, 0.0, -0.01, -0.02, -0.01, -0.0, 0.03, -0.01, 0.02, 0.01, -0.01, 0.03, 0.01, 0.03, 0.03, -0.03, -4.24, 4.05, -0.01, 0.0, -4.02, 4.02, 0.01, 0.04, -3.95, 3.94, 0.12, -0.03, -4.24, 4.05, -0.01, -0.0, -4.02, 4.02, 0.01, 0.03, -3.95, 3.95, 0.07, -0.03, -4.24, 4.05, -0.01, -0.0, -4.03, 4.02, 0.01, 0.03, -3.98, 3.82, 0.07], "structure": {"cell_A": [[3.968, 0.0, 0.0], [0.0, 11.116, 0.0], [0.0, 0.0, 50.4]], "symbols": "Cu Cu S Cu S Cu Cu S Cu Cu S Cu Cu S Cu Cu S Cu Cu S Cu Cu S Cu Cu S Cu Cu S Cu Cu S Cu Cu S Cu Cu S Cu Cu S Cu Cu S Cu Cu S Cu Cu S Cu Cu S Cu Cu S Cu Cu S Cu Cu S Cu Cu S Cu Cu S Cu S Cu Cu Pt Mn Mn Pt Pt Mn Mn Pt Pt Mn Mn Pt Pt Mn Mn Pt Pt Mn Mn Pt Pt Mn Mn Pt Pt Mn Mn Pt Pt Mn Mn Pt Pt Mn Mn Pt", "substrate_atoms": 72, "positions_from_the_learned_potential_A": [[1.09, 4.65, 8.36], [2.47, 6.88, 8.68], [3.11, 5.2, 7.54], [3.04, 4.66, 9.82], [1.76, 8.56, 9.82], [0.51, 6.67, 10.35], [3.61, 1.92, 10.48], [1.67, 2.6, 9.72], [3.75, 9.27, 10.65], [1.05, 4.15, 11.18], [3.87, 0.06, 11.86], [1.54, 1.72, 12.03], [2.3, 7.59, 11.84], [3.49, 5.53, 12.06], [1.88, 10.22, 12.6], [0.03, 3.75, 13.46], [1.97, 8.34, 13.92], [0.65, 6.48, 13.93], [3.32, 0.92, 13.94], [1.99, 2.78, 13.94], [0.01, 9.26, 14.59], [1.99, 4.64, 15.27], [0.01, 0.0, 15.91], [1.33, 1.86, 15.91], [2.64, 7.42, 15.92], [3.96, 5.56, 15.93], [1.98, 10.19, 16.57], [3.96, 3.7, 17.25], [1.97, 8.34, 17.89], [0.65, 6.48, 17.9], [3.32, 0.92, 17.91], [1.99, 2.78, 17.91], [0.01, 9.26, 18.55], [1.99, 4.64, 19.23], [0.01, 0.0, 19.88], [1.33, 1.86, 19.88], [2.64, 7.42, 19.89], [3.96, 5.56, 19.9], [1.98, 10.19, 20.54], [3.96, 3.7, 21.22], [1.97, 8.34, 21.86], [0.65, 6.48, 21.86], [3.32, 0.92, 21.88], [1.99, 2.78, 21.88], [0.01, 9.26, 22.52], [1.99, 4.64, 23.2], [0.01, 0.0, 23.84], [1.33, 1.86, 23.85], [2.64, 7.42, 23.86], [3.96, 5.56, 23.86], [1.98, 10.19, 24.51], [3.96, 3.7, 25.19], [1.97, 8.34, 25.83], [0.65, 6.48, 25.83], [3.32, 0.92, 25.84], [1.99, 2.78, 25.85], [3.95, 9.37, 26.4], [1.98, 4.48, 27.41], [0.25, 0.09, 27.74], [1.78, 1.83, 28.01], [2.82, 7.33, 27.64], [3.96, 5.42, 27.67], [1.14, 9.27, 28.67], [3.91, 3.57, 31.02], [1.87, 7.34, 29.72], [1.88, 5.4, 31.09], [2.96, 11.09, 29.55], [1.92, 3.49, 29.7], [3.87, 7.24, 31.06], [1.09, 10.98, 30.73], [1.98, 1.82, 31.14], [1.98, 9.03, 31.15], [1.89, 5.41, 42.86], [3.87, 3.56, 42.86], [1.89, 3.56, 40.88], [3.87, 5.41, 40.88], [1.89, 5.41, 38.89], [3.87, 3.56, 38.89], [1.89, 3.56, 36.9], [3.87, 5.41, 36.9], [1.89, 5.41, 34.91], [3.87, 3.56, 34.91], [1.89, 3.56, 32.92], [3.87, 5.41, 32.92], [1.89, 9.11, 42.86], [3.87, 7.26, 42.86], [1.89, 7.26, 40.88], [3.87, 9.11, 40.88], [1.89, 9.11, 38.89], [3.87, 7.26, 38.89], [1.89, 7.26, 36.9], [3.87, 9.11, 36.9], [1.89, 9.11, 34.91], [3.87, 7.26, 34.91], [1.89, 7.26, 32.92], [3.87, 9.11, 32.92], [1.89, 1.7, 42.86], [3.87, 10.97, 42.86], [1.89, 10.97, 40.88], [3.87, 1.7, 40.88], [1.89, 1.7, 38.89], [3.87, 10.97, 38.89], [1.89, 10.97, 36.9], [3.87, 1.7, 36.9], [1.89, 1.7, 34.91], [3.87, 10.97, 34.91], [1.89, 10.97, 32.92], [3.87, 1.7, 32.92]], "relaxed_positions_A": [[1.09, 4.65, 8.36], [2.47, 6.88, 8.68], [3.11, 5.2, 7.54], [3.04, 4.66, 9.82], [1.76, 8.56, 9.82], [0.51, 6.67, 10.35], [3.61, 1.92, 10.48], [1.67, 2.6, 9.72], [3.75, 9.27, 10.65], [1.05, 4.15, 11.18], [3.87, 0.06, 11.86], [1.54, 1.72, 12.03], [2.3, 7.59, 11.84], [3.49, 5.53, 12.06], [1.88, 10.22, 12.6], [0.03, 3.75, 13.46], [1.97, 8.34, 13.92], [0.65, 6.48, 13.93], [3.32, 0.92, 13.94], [1.99, 2.78, 13.94], [0.01, 9.26, 14.59], [1.99, 4.64, 15.27], [0.01, 0.0, 15.91], [1.33, 1.86, 15.91], [2.64, 7.42, 15.92], [3.96, 5.56, 15.93], [1.98, 10.19, 16.57], [3.96, 3.7, 17.25], [1.97, 8.34, 17.89], [0.65, 6.48, 17.9], [3.32, 0.92, 17.91], [1.99, 2.78, 17.91], [0.01, 9.26, 18.55], [1.99, 4.64, 19.23], [0.01, 0.0, 19.88], [1.33, 1.86, 19.88], [2.64, 7.42, 19.89], [3.96, 5.56, 19.9], [1.98, 10.19, 20.54], [3.96, 3.7, 21.22], [1.97, 8.34, 21.86], [0.65, 6.48, 21.86], [3.32, 0.92, 21.88], [1.99, 2.78, 21.88], [0.01, 9.26, 22.52], [1.99, 4.64, 23.2], [0.01, 0.0, 23.84], [1.33, 1.86, 23.85], [2.64, 7.42, 23.86], [3.96, 5.56, 23.86], [1.98, 10.19, 24.51], [3.96, 3.7, 25.19], [1.97, 8.34, 25.83], [0.65, 6.48, 25.83], [3.32, 0.92, 25.84], [1.99, 2.78, 25.85], [3.95, 9.4, 26.4], [1.95, 4.45, 27.44], [0.18, 0.1, 27.76], [1.74, 1.81, 28.0], [2.86, 7.41, 27.67], [3.93, 5.44, 27.65], [1.07, 9.26, 28.69], [3.9, 3.64, 30.93], [1.85, 7.38, 29.71], [1.88, 5.41, 31.08], [2.84, 11.08, 29.56], [1.93, 3.45, 29.67], [3.85, 7.19, 31.0], [0.95, 10.98, 30.8], [1.97, 1.82, 31.17], [2.0, 9.04, 31.2], [1.92, 5.41, 42.88], [3.91, 3.56, 42.88], [1.92, 3.56, 40.9], [3.91, 5.41, 40.9], [1.92, 5.41, 38.91], [3.91, 3.56, 38.91], [1.92, 3.56, 36.92], [3.9, 5.41, 36.93], [1.91, 5.41, 34.96], [3.9, 3.56, 34.92], [1.92, 3.61, 32.93], [3.89, 5.41, 32.94], [1.92, 9.12, 42.88], [3.91, 7.26, 42.88], [1.92, 7.26, 40.9], [3.91, 9.12, 40.9], [1.92, 9.12, 38.91], [3.91, 7.26, 38.91], [1.92, 7.26, 36.92], [3.91, 9.12, 36.92], [1.92, 9.12, 34.95], [3.9, 7.25, 34.92], [1.91, 7.21, 32.95], [3.9, 9.04, 33.01], [1.92, 1.7, 42.88], [3.91, 10.97, 42.88], [1.92, 10.97, 40.9], [3.91, 1.7, 40.9], [1.92, 1.7, 38.91], [3.91, 10.97, 38.91], [1.92, 10.97, 36.91], [3.91, 1.71, 36.92], [1.92, 1.71, 34.94], [3.9, 10.97, 34.89], [1.93, 10.97, 32.98], [3.89, 1.78, 32.99]], "largest_force_eV_per_A": 0.056}, "notes_on_the_results": {"warnings": ["Cu₂S's bare levels, and so the dipole, are those of its partly filled plane, and may be far from a real surface's. So may the line-up, where the crystals hardly bond.", "The Fermi level has reached r²SCAN's own valence band, whose carriers hold it back, so the barriers are less sure. The edges are read just behind the relaxed atoms.", "The joined cell has rearranged, moving an atom of Cu in Cu₂S by 2.1 Å, and another search could end elsewhere.", "Alone, the slab of Cu₂S has rearranged, moving an atom of Cu by 1.7 Å. Its bare levels are that slab's, and the work is measured against it."]}, "run_times": ["structure search with the learned potential PET-MAD and D3 (108 atoms): 407 s on 16 vCPUs (AMD EPYC).", "r²SCAN+rVV10 potentials and edges of a bulk crystal in our DFT code (12 atoms): 11 s on 16 vCPUs (Intel Xeon).", "HSE06 band edges of a bulk crystal in our DFT code (12 atoms): 13 s on 16 vCPUs (AMD EPYC).", "r²SCAN+rVV10 relaxation of a slab in our DFT code, 3 runs (36 to 108 atoms): 49 to 986 s each on 16 vCPUs (AMD EPYC, Intel Xeon).", "r²SCAN+rVV10 single point of a slab in our DFT code (108 atoms): 361 s on 60 vCPUs (AMD EPYC).", "r²SCAN+rVV10 single point of a slab in our DFT code, 2 runs (36 to 72 atoms): 131 to 280 s each on 16 vCPUs (Intel Xeon)."]}